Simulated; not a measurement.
{"property": "segregation of a dopant, solute or vacancy to a planar fault", "host": "GaN", "host_structure": "wurtzite", "fault": "prismatic stacking fault on (1 1 -2 0), with a shift of 1/2[1 -1 0 1]", "guest": "Sb on a site of Ga, neutral", "series": ["Guests on sites of Ga at the prismatic stacking fault on (1 1 -2 0), with a shift of 1/2[1 -1 0 1] in wurtzite GaN"], "definition": "A segregation energy is that of the cell with the guest at a site, less that with it at the reference, 12.0 Å from the fault's middle. A negative one means that the fault binds the guest. The record is for this charge alone, which needn't be the stable one.", "method": "r²SCAN, with plane waves and PAW, in a fixed periodic cell of 480 sites, in which the faults lie 24 Å apart and the guest 15.1 Å from its images. The learned potential PET-MAD, which knows no charge, relaxed 24 starts, with the guest or its neighbours pushed off each site. r²SCAN relaxed every atom, from each ideal site, and from six pushes of the guest or a neighbour, shaken and without symmetry. The plane waves faded out smoothly about a cutoff of 510 eV, with Gaussian smearing of 0.01 eV, and energies are taken to zero width. The k-mesh was 2×2×1, shifted off Γ. The DFT code's search for lower electronic states ran on each final structure, and included magnetic ones. HSE06 and PBEsol repeated the main sites as single points on r²SCAN's structures, at 480 and 480 eV. The structures were scaled by 1.000 for PBEsol, which brings the pure host to that functional's own volume. There is no spin–orbit coupling, and no vibration or temperature. Neighbours are listed out to 2.37 Å, or to 1.22 times the nearest one's distance if that is more. Each site was also relaxed with each of its four neighbours pushed away in turn.", "known_errors": "No segregation energy has been checked against a measurement. Wider or longer cells moved ten guests' energies by 0.003 eV (3%) on average, and at most by 0.019. A search with about three times the starts, and harder shakes, changed one of 32 cases drawn at random by over 0.01 eV: an interstitial H, by 0.08. None of those guests had a lone pair.", "doubts": ["Some of these results are doubtful; see the notes after them."], "segregation_energy_on_the_site_nearest_the_fault's_middle_eV": {"r2SCAN": -1.652, "HSE06": -1.614, "PBEsol": -1.521}, "sites": [{"height_ang": 0.92, "segregation_energy_eV": {"r2SCAN": -1.652, "HSE06": -1.614, "PBEsol": -1.521}, "r2SCAN": {"without_the_guest": {"neighbours_ang": "1 N at 1.914, 1 N at 1.942, 1 N at 1.960, 1 N at 2.017", "bader_charge_e": 1.65}, "neighbours_ang": "1 N at 2.105, 2 N at 2.164, 1 N at 2.328", "move_off_the_site_ang": 0.57, "bader_charge_e": 1.56, "gap_on_a_mesh_that_misses_the_band_edges_eV": 1.76}}, {"height_ang": 2.47, "r2SCAN": {"without_the_guest": {"neighbours_ang": "1 N at 1.902, 1 N at 1.936, 1 N at 1.945, 1 N at 1.954", "bader_charge_e": 1.68}, "neighbours_ang": "1 N at 2.084, 1 N at 2.172, 1 N at 2.190, 1 N at 2.206", "move_off_the_site_ang": 0.26, "bader_charge_e": 1.62, "gap_on_a_mesh_that_misses_the_band_edges_eV": 0.88}}, {"height_ang": 4.07, "segregation_energy_eV": {"r2SCAN": -0.042}, "r2SCAN": {"without_the_guest": {"neighbours_ang": "2 N at 1.945, 2 N at 1.950", "bader_charge_e": 1.67}, "neighbours_ang": "1 N at 2.127, 1 N at 2.142, 1 N at 2.150, 1 N at 2.464", "move_off_the_site_ang": 0.13, "bader_charge_e": 1.57, "gap_on_a_mesh_that_misses_the_band_edges_eV": 1.07}}, {"height_ang": 5.66, "segregation_energy_eV": {"r2SCAN": 0.002}, "r2SCAN": {"without_the_guest": {"neighbours_ang": "3 N at 1.945, 1 N at 1.954", "bader_charge_e": 1.67}, "neighbours_ang": "2 N at 2.098, 1 N at 2.101", "move_off_the_site_ang": 0.1, "bader_charge_e": 1.55, "gap_on_a_mesh_that_misses_the_band_edges_eV": 1.47}}, {"height_ang": -10.44, "segregation_energy_eV": {"r2SCAN": -0.001}, "r2SCAN": {"without_the_guest": {"neighbours_ang": "3 N at 1.946, 1 N at 1.953", "bader_charge_e": 1.67}, "neighbours_ang": "3 N at 2.100", "move_off_the_site_ang": 0.1, "bader_charge_e": 1.55, "gap_on_a_mesh_that_misses_the_band_edges_eV": 1.47}}, {"height_ang": 12.03, "role": "the reference", "stands_at_eV": 0.0, "r2SCAN": {"without_the_guest": {"neighbours_ang": "3 N at 1.946, 1 N at 1.953", "bader_charge_e": 1.67}, "neighbours_ang": "3 N at 2.100", "move_off_the_site_ang": 0.1, "bader_charge_e": 1.55, "gap_on_a_mesh_that_misses_the_band_edges_eV": 1.47}}], "relaxation_volume_at_the_reference_from_the_cell's_pressure_r2SCAN_ang3": 11.7, "clean_fault_r2SCAN": {"energy_mJ_per_m2": 1021, "expansion_along_the_normal_ang": 0.185, "volume_for_each_site_ang3": 11.47}, "perfect_crystal_r2SCAN": {"space_group": "P6_3mc (186)", "unstrained_cell_to_which_the_indices_refer": {"a_ang": 3.184, "b_ang": 3.184, "c_ang": 5.184, "alpha": 90.0, "beta": 90.0, "gamma": 120.0}, "bulk_modulus_at_fixed_shape_and_sites_GPa": 197, "unstrained_gap_eV": 2.37}, "structures_r2SCAN": {"about": "The atoms are those nearest the guest, in Å from it, with z along the fault's normal.", "cell_ang": [[10.369, -11.029, 0.0], [10.369, 11.029, 0.0], [-2.592, 0.0, 24.063]], "at_a_height_of_0.92_ang": ["Sb 0.000 0.000 0.000", "N -2.028 -0.506 0.251", "N 0.692 0.441 2.000", "N 0.758 -0.695 -1.906", "N 0.623 -2.229 0.256", "Ga 0.007 -2.443 -1.614", "Ga 0.027 2.272 1.883", "Ga -2.631 -0.558 -1.641", "Ga 2.664 -0.575 -1.681", "Ga -2.608 0.416 1.836", "Ga 2.620 0.428 1.841", "N 0.680 3.168 0.326", "N 3.230 -0.430 0.227", "Ga 0.018 0.381 -3.257", "Ga 0.018 3.091 -1.539", "N -1.929 2.234 1.837", "Ga 2.581 -2.323 0.265", "N -1.940 -2.446 -1.595", "Ga -0.002 -0.534 3.476", "Ga -2.599 -2.413 0.253"], "at_the_reference": ["Sb 0.000 0.000 0.000", "N 0.848 -1.920 0.000", "N 0.849 0.958 1.665", "N 0.849 0.958 -1.665", "N -2.666 0.000 0.000", "Ga 0.098 2.781 -1.610", "Ga 0.098 2.781 1.610", "Ga 0.098 -2.784 -1.608", "Ga 0.098 -2.784 1.608", "Ga 0.098 0.000 -3.217", "Ga 0.098 0.000 3.217", "Ga -2.623 0.943 1.637", "Ga -2.623 0.943 -1.637", "Ga -2.623 -1.889 0.000", "Ga 2.787 -1.861 0.000", "Ga 2.787 0.929 1.613", "Ga 2.787 0.929 -1.613", "N 3.362 0.000 0.000"]}, "notes_on_the_results": {"doubts": ["The guest or a neighbour lies off its site at the reference, and that form feels its images."]}, "run_times": ["r²SCAN relaxation of the perfect crystal, in the DFT code (4 atoms): 12 s on 8 vCPUs (AMD EPYC).", "a search of a boundary's structures on the learned potential PET-MAD (60 atoms): 46 s on 16 vCPUs (AMD EPYC).", "r²SCAN relaxation of a fault, with single points of it and of the perfect crystal, in the DFT code (60 atoms): 368 s on 16 vCPUs (AMD EPYC).", "a search of a guest's sites and forms on the learned potential PET-MAD (480 atoms): 217 s on 32 vCPUs (Intel Xeon).", "r²SCAN runs of the wide cell without a guest, in the DFT code, 2 runs (480 atoms): 9 to 30 s each on one H100.", "r²SCAN relaxation and single point of a guest at one site, in the DFT code, 66 runs (480 atoms): 53 to 124 s each on one H100.", "HSE06 single points on r²SCAN's structures, in the DFT code (480 atoms): 336 s on one H100.", "PBEsol search for the perfect crystal's volume, in the DFT code (4 atoms): 4 s on 8 vCPUs (AMD EPYC).", "PBEsol single points on r²SCAN's structures, in the DFT code, 3 runs (480 atoms): 24 to 31 s each on one H100."]}